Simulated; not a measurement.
{"property": "nucleation of a metal on a surface: a small cluster, flat against heaped", "metal": "Rh", "atoms": 2, "substrate": "bare MgO(100)", "series": ["Rh clusters on bare MgO(100), by the number of atoms", "Clusters of 2 atoms on bare MgO(100), by the metal", "Clusters of 2 Rh atoms, by the substrate"], "slab": "The slab was cut from the bulk crystal, with 3 planes, of which the lowest is held. Its back is bare and relaxed. Its cell has 96 atoms.", "method": "Plane-wave PAW DFT, with a dipole correction, a 2×2 k-mesh shifted off Γ and 0.03 eV of Gaussian smearing, from which the energies are extrapolated to none. r²SCAN+rVV10 (cutoff 570 eV) chose the structures. PBEsol (510 eV) and rev-vdW-DF2 (510 eV) relaxed those again wherever they give a value, with no wider search. All are on r²SCAN+rVV10's lattice. HSE06+D3(BJ) (510 eV) gives single points on r²SCAN+rVV10's structures. In the DFT code each final energy had a search for lower electronic states with collinear spins, which doesn't try every magnetic order. There is no spin–orbit, zero-point or thermal term, and no vibrations were calculated. The free atom is in each method's lowest state, which needn't be the real atom's.", "search": "The learned potentials PET-MAD-S v1.6.0 and PET-OMat-S v1.0.0 (with D3) and a third one relaxed 350 random, grown and altered starts, and any that split or came within 4.3 Å of its periodic image was dropped. r²SCAN+rVV10 at 450 eV on a 1×1 k-mesh shifted off Γ began to relax 10 of their low structures, and went on with 7, of which 3 had the full settings. A potential also chose some of the relaxations' steps, but every structure here ends on DFT's own forces (at most 0.06 eV/Å, or 0.08 in the other relaxed methods).", "definitions": "A cluster is heaped if an atom sits on top of others, or stands over 1.2 Å above one and clearly further from the slab, so an upright one counts. Any other is called flat, and can be tilted, puckered or even three-dimensional. Either may be a saddle. One under which a bond of the slab has parted counts apart, as reacted. Reactions, alloying and defects weren't searched for. But for their difference, the energies are of the lower of flat and heaped, and a positive binding is a gain.", "known_errors": "This method missed our own marks against measurements. In r²SCAN+rVV10, dimers' binding on metals had a median error of 47% (0.09 eV; always guessing the measured median gives 34%), too strong in 6 of 14, with the right sign in 10 of 11 changes over 0.1 eV. Lone atoms' binding, nearly all on metals, had a median error of 26% (0.53 eV; always guessing the measured median gives 15%), too strong in 21 of 26, with the right sign in 48 of 62 changes over 0.1 eV. Whether the flat cluster of six is the lower gave the observed wetting in 50 of 59 pairs, and wrongly said 'wets' in 9 and 'does not wet' in 0, while guessing that metals alone are wetted gets 50. No nitride, silica or passivated face was among these. A search of twice the effort from another seed, on 25 random pairs of this sort, ended over 0.1 eV lower for 8 of 129 structures and as much higher for 1 (by at most 1.2 eV, or 11% of that one's binding against free atoms). It found 6 forms that the first hadn't, and missed 3. With a denser mesh (and a metal one layer thicker) or a wider sheet, the binding per atom of 12 clusters of four against free atoms moved by at most 0.09 eV (2%). Heaped less flat moved by at most 0.11 eV (10% of its mean size), but for one case whose new search missed the lowest heap, by 2.0 eV.", "energies_eV": {"heaped less flat, for the whole cluster (positive if flat is lower)": {"r²SCAN+rVV10": 0.52, "PBEsol": 0.49, "rev-vdW-DF2": 0.35, "HSE06+D3(BJ)": 0.51}, "binding per atom, against lone adatoms": {"r²SCAN+rVV10": 0.89, "PBEsol": 1.02, "rev-vdW-DF2": 0.93, "HSE06+D3(BJ)": 0.64}, "binding of the last atom, against a lone adatom": {"r²SCAN+rVV10": 1.79, "PBEsol": 2.03, "rev-vdW-DF2": 1.85, "HSE06+D3(BJ)": 1.28}, "energy per atom over the bulk metal": {"r²SCAN+rVV10": 3.38, "PBEsol": 3.69, "rev-vdW-DF2": 3.47}, "binding per atom, against free atoms": {"r²SCAN+rVV10": 2.41, "PBEsol": 2.99, "rev-vdW-DF2": 2.65, "HSE06+D3(BJ)": 2.11}}, "agreement_on_the_sign": {"heaped less flat, for the whole cluster (positive if flat is lower)": "all 4 methods agree", "binding per atom, against lone adatoms": "all 4 methods agree"}, "structures_in_r²SCAN+rVV10": {"surface_cell_ang": [[11.87, 0.0], [0.0, 11.87]], "flat": {"shape": "a line", "raised_atoms": 0, "distances_between_neighbours_ang": [2.31], "each_atom's_nearest_in_the_slab_ang": ["O 2.14", "O 2.14"], "heights_over_the_clean_slab's_highest_atom_but_H_ang": [2.12, 2.12], "largest_move_of_a_slab_atom_but_H_ang": 0.13, "bader_charge_e": -0.36, "atoms'_Hirshfeld_moments_muB": [1.9, 1.9], "moment_of_the_cell_muB": 4.0, "highest_filled_and_lowest_empty_level_on_the_mesh_from_the_vacuum_eV": [-4.2, -3.42], "binding_within_the_cluster_lifted_off_and_frozen_eV": 2.41, "binding_of_that_frozen_cluster_to_the_slab_eV": 2.41, "distance_to_its_periodic_image_ang": 9.6, "atoms_from_its_middle_ang": ["Rh 0.00 -1.15 0.00", "Rh 0.00 1.15 0.00"], "nearest_slab_atoms_ang": ["O 0.00 1.53 -2.10", "O 0.00 -1.55 -2.10", "Mg -1.58 -0.01 -2.08", "Mg 1.58 -0.01 -2.08", "Mg -1.52 2.99 -2.16", "Mg 1.52 2.99 -2.16", "Mg -1.52 -3.01 -2.16", "Mg 1.52 -3.01 -2.16"]}, "heaped": {"shape": "a line", "raised_atoms": 1, "distances_between_neighbours_ang": [2.24], "each_atom's_nearest_in_the_slab_ang": ["O 4.25", "O 2.02"], "heights_over_the_clean_slab's_highest_atom_but_H_ang": [4.25, 2.04], "largest_move_of_a_slab_atom_but_H_ang": 0.08, "bader_charge_e": -0.23, "atoms'_Hirshfeld_moments_muB": [2.4, 1.5], "moment_of_the_cell_muB": 4.0, "highest_filled_and_lowest_empty_level_on_the_mesh_from_the_vacuum_eV": [-4.68, -3.64], "binding_within_the_cluster_lifted_off_and_frozen_eV": 2.48, "binding_of_that_frozen_cluster_to_the_slab_eV": 1.83, "distance_to_its_periodic_image_ang": 11.8, "atoms_from_its_middle_ang": ["Rh 0.09 0.13 1.11", "Rh -0.09 -0.13 -1.11"], "nearest_slab_atoms_ang": ["O -0.14 -0.21 -3.12", "Mg 1.40 1.34 -3.15", "Mg -1.67 1.34 -3.16", "Mg 1.40 -1.73 -3.16", "Mg -1.67 -1.73 -3.17"]}}, "states_in_HSE06+D3(BJ)": {"flat": {"moment_of_the_cell_muB": 4.0, "highest_filled_and_lowest_empty_level_on_the_mesh_from_the_vacuum_eV": [-4.24, -2.71]}, "heaped": {"moment_of_the_cell_muB": 4.0, "highest_filled_and_lowest_empty_level_on_the_mesh_from_the_vacuum_eV": [-4.75, -2.75]}, "clean slab": {"band_edges_from_the_vacuum_on_a_2x2_mesh_through_Gamma_eV": [-6.11, -1.22]}, "D3's_part_of_heaped_less_flat_which_can_jump_with_coordination_eV": 0.21}, "lone_adatom": {"binding_against_the_free_atom_eV": {"r²SCAN+rVV10": 1.52, "PBEsol": 1.97, "rev-vdW-DF2": 1.72, "HSE06+D3(BJ)": 1.47}, "in_r²SCAN+rVV10": {"each_atom's_nearest_in_the_slab_ang": ["O 2.04"], "heights_over_the_clean_slab's_highest_atom_but_H_ang": [2.03], "largest_move_of_a_slab_atom_but_H_ang": 0.06, "bader_charge_e": -0.23, "atoms'_Hirshfeld_moments_muB": [1.1], "moment_of_the_cell_muB": 1.0, "highest_filled_and_lowest_empty_level_on_the_mesh_from_the_vacuum_eV": [-4.04, -3.1]}}, "free_atom's_unpaired_electrons": {"r²SCAN+rVV10": 3.0, "PBEsol": 3.0, "rev-vdW-DF2": 3.0, "HSE06+D3(BJ)": 3.0}, "bulk_metal_cohesive_energy_eV": {"r²SCAN+rVV10": 5.79, "PBEsol": 6.67, "rev-vdW-DF2": 6.11}, "clean_slab_in_r²SCAN+rVV10": {"band_edges_from_the_vacuum_on_a_2x2_mesh_through_Gamma_eV": [-5.46, -1.36]}, "run_times": ["relaxations with a learned potential, and not DFT, 5 runs (97 to 98 atoms): 1 to 10 s each on one shared H100.", "search for a cluster's structures on the learned potential PET-MAD-S v1.6.0, 2 runs (97 to 98 atoms): 225 to 602 s each on 8 vCPUs (AMD EPYC).", "search for a cluster's structures on the learned potential PET-OMat-S v1.0.0, 2 runs (97 to 98 atoms): 183 to 536 s each on 8 vCPUs (AMD EPYC).", "r²SCAN+rVV10 points of a first look at a cluster, in the DFT code, 5 runs (97 to 98 atoms): 243 to 352 s each on 8 vCPUs (AMD EPYC, Intel Xeon).", "r²SCAN+rVV10 points of a first look at a cluster (first steps chosen on PET-MAD-S v1.6.0, corrected to them), in the DFT code, 4 runs (97 to 98 atoms): 299 to 902 s each on 8 vCPUs (AMD EPYC, Intel Xeon).", "r²SCAN+rVV10 points of a first look at a cluster (first steps chosen on PET-OMat-S v1.0.0, corrected to them), in the DFT code, 7 runs (97 to 98 atoms): 254 to 978 s each on 8 vCPUs (AMD EPYC, Intel Xeon).", "r²SCAN+rVV10 points that relax a cluster (first steps chosen on PET-OMat-S v1.0.0, corrected to them), in the DFT code, 6 runs (97 to 98 atoms): 161 to 991 s each on 8 vCPUs (AMD EPYC, Intel Xeon).", "r²SCAN+rVV10 points that relax a cluster, in the DFT code, 2 runs (98 atoms): 88 to 116 s each on 8 vCPUs (AMD EPYC).", "r²SCAN+rVV10 points that relax a cluster (first steps chosen on PET-MAD-S v1.6.0, corrected to them), in the DFT code, 2 runs (97 to 98 atoms): 172 to 644 s each on 8 vCPUs (Intel Xeon).", "r²SCAN+rVV10 points that relax a cluster, with the search for lower states (first steps chosen on PET-OMat-S v1.0.0, corrected to them), in the DFT code (98 atoms): 947 s on 16 vCPUs (AMD EPYC).", "r²SCAN+rVV10 points that relax a cluster, with the search for lower states, in the DFT code, 2 runs (98 atoms): 502 to 1,158 s each on 16 vCPUs (AMD EPYC).", "PBEsol points that relax a cluster, with the search for lower states (first steps chosen on PET-OMat-S v1.0.0, corrected to them), in the DFT code (98 atoms): 283 s on 16 vCPUs (AMD EPYC).", "rev-vdW-DF2 points that relax a cluster, with the search for lower states (first steps chosen on PET-OMat-S v1.0.0, corrected to them), in the DFT code (98 atoms): 329 s on 16 vCPUs (AMD EPYC).", "HSE06+D3(BJ) single point of a cluster on its slab, with the search for lower states, in the DFT code, 3 runs (97 to 98 atoms): 62 to 128 s each on one H200.", "r²SCAN+rVV10 single points of a cluster lifted off its slab, with the search for lower states, in the DFT code, 2 runs (2 atoms): 123 to 142 s each on 8 vCPUs (AMD EPYC).", "PBEsol points that relax a cluster, with the search for lower states, in the DFT code (98 atoms): 300 s on 16 vCPUs (AMD EPYC).", "rev-vdW-DF2 points that relax a cluster, with the search for lower states, in the DFT code (98 atoms): 447 s on 16 vCPUs (Intel Xeon).", "r²SCAN+rVV10 relaxation of a clean slab (96 atoms): 110 s on 16 vCPUs (AMD EPYC).", "test of whether clusters break a slab's bonds, on the learned potential PET-MAD-S v1.6.0 (100 atoms): 238 s on 4 vCPUs (AMD EPYC).", "test of whether clusters break a slab's bonds, on the learned potential PET-OMat-S v1.0.0 (100 atoms): 174 s on 4 vCPUs (AMD EPYC).", "drawing of a cluster's random starts, 14 runs (97 to 102 atoms): 1 to 3 s each on 4 vCPUs (AMD EPYC).", "r²SCAN+rVV10 points that relax a cluster, with the search for lower states (first steps chosen on PET-MAD-S v1.6.0, corrected to them), in the DFT code (97 atoms): 322 s on 16 vCPUs (AMD EPYC).", "PBEsol relaxation of a clean slab, 2 runs (96 atoms): 14 to 66 s each on 16 vCPUs (AMD EPYC).", "PBEsol points that relax a cluster, with the search for lower states (first steps chosen on PET-MAD-S v1.6.0, corrected to them), in the DFT code (97 atoms): 544 s on 16 vCPUs (AMD EPYC).", "rev-vdW-DF2 relaxation of a clean slab, 2 runs (96 atoms): 28 to 109 s each on 16 vCPUs (AMD EPYC).", "rev-vdW-DF2 points that relax a cluster, with the search for lower states (first steps chosen on PET-MAD-S v1.6.0, corrected to them), in the DFT code (97 atoms): 297 s on 16 vCPUs (Intel Xeon).", "r²SCAN+rVV10 single point of a clean slab, with the search for lower states, in the DFT code (96 atoms): 92 s on 16 vCPUs (AMD EPYC).", "r²SCAN+rVV10 states of a free atom in the DFT code (1 atoms): 56 s on 8 vCPUs (AMD EPYC).", "r²SCAN+rVV10 relaxation of a bulk metal in the DFT code (1 atoms): 12 s on 8 vCPUs (AMD EPYC).", "r²SCAN+rVV10 single point of a clean slab, for its band edges, in the DFT code (96 atoms): 9 s on one H200.", "PBEsol single point of a clean slab, with the search for lower states, in the DFT code (96 atoms): 52 s on 16 vCPUs (AMD EPYC).", "PBEsol states of a free atom in the DFT code (1 atoms): 18 s on 8 vCPUs (AMD EPYC).", "PBEsol relaxation of a bulk metal in the DFT code (1 atoms): 8 s on 8 vCPUs (AMD EPYC).", "rev-vdW-DF2 single point of a clean slab, with the search for lower states, in the DFT code (96 atoms): 68 s on 16 vCPUs (AMD EPYC).", "rev-vdW-DF2 states of a free atom in the DFT code (1 atoms): 38 s on 8 vCPUs (AMD EPYC).", "rev-vdW-DF2 relaxation of a bulk metal in the DFT code (1 atoms): 8 s on 8 vCPUs (AMD EPYC).", "HSE06+D3(BJ) single point of a clean slab, with the search for lower states, in the DFT code (96 atoms): 44 s on one H200.", "HSE06+D3(BJ) states of a free atom in the DFT code (1 atoms): 57 s on 8 vCPUs (AMD EPYC).", "HSE06+D3(BJ) single point of a clean slab, for its band edges, in the DFT code (96 atoms): 10 s on one H100."]}